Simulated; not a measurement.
{"series": "Paramagnetic Ni on a cation's site, where that cation's formal charge and the defect's charge add to +6, with S = 1", "what_changes": "the host or the site, and with them perhaps the atom that holds the spin", "about": "These values are gathered from the members' own records, and the series may have further members that aren't given here. A pair of members is compared in the methods that have both. The methods disagree on it if two put it in opposite orders, each by more than any stated margin, and it's otherwise too close to tell if one is within that margin. Signs are counted likewise. A percentage is null where the mean size is within the margin. Agreement between methods doesn't show that they're right.", "quantities": [{"quantity": "the isotropic hyperfine coupling of ⁶¹Ni, in MHz", "methods_and_checks": ["These are calculated by DFT in VASP, in HSE06, a dielectric-dependent PBE0, r²SCAN and PBEsol, all at HSE06's static structure, with no spin–orbit coupling. Even in the hybrids, a small isotropic part can be off by tens of per cent or more for that reason, as each record's tests on radicals show. Each cell has one k-point. For the same spin density a coupling goes as 1/S. Against measured couplings, HSE06's median error in size was 7% for nuclei other than transition-metal guests' own, which passed our check, and 39% for those, which missed it: d³ and d⁵ ions were too small, and the d⁷ and d⁸ ions of Co, Ni and Cu too large."], "members": [{"member": "Ni_Hf(+2) in monoclinic HfO₂", "note": "the PAW file's error in its metal's a is large; perhaps not the lowest state", "HSE06": 8.84, "DD-PBE0": 8.45, "r²SCAN": 8.56, "PBEsol": 6.42}, {"member": "Ni_Ti(+2) in anatase TiO₂", "note": "perhaps not the lowest state", "HSE06": 18.1, "DD-PBE0": 17.5, "r²SCAN": 19.6, "PBEsol": 18.7}, {"member": "Ni_Ti(+2) in rutile TiO₂", "note": "another state is close; the PAW file's error in its metal's a is large; perhaps not the lowest state", "HSE06": 18.0, "DD-PBE0": 16.3, "r²SCAN": 18.0, "PBEsol": 14.3}, {"member": "Ni_Zr(+2) in monoclinic ZrO₂", "note": "a small coupling of Zr is rough; the PAW file's error in its metal's a is large; perhaps not the lowest state", "HSE06": 9.3, "DD-PBE0": 8.79, "r²SCAN": 9.35, "PBEsol": 7.89}], "agreement": {"margin": 1.0, "all methods": {"on_each_member's_sign": {"agree": 4, "disagree": 0}, "on_each_pair's_order": {"agree": 4, "disagree": 0, "too_close_to_tell": 2}}, "DD-PBE0 against HSE06": {"on_each_member's_sign": {"agree": 4, "disagree": 0}, "on_each_pair's_order": {"agree": 4, "disagree": 0, "too_close_to_tell": 2}, "mean_difference": -0.8, "mean_absolute_difference_as_percent_of_the_mean_size": 5.9, "mean_absolute_difference_in_changes_between_members_as_percent_of_their_mean_size": 11.0}, "r²SCAN against HSE06": {"on_each_member's_sign": {"agree": 4, "disagree": 0}, "on_each_pair's_order": {"agree": 4, "disagree": 0, "too_close_to_tell": 2}, "mean_difference": 0.317, "mean_absolute_difference_as_percent_of_the_mean_size": 3.4, "mean_absolute_difference_in_changes_between_members_as_percent_of_their_mean_size": 14.8}, "PBEsol against HSE06": {"on_each_member's_sign": {"agree": 4, "disagree": 0}, "on_each_pair's_order": {"agree": 4, "disagree": 0, "too_close_to_tell": 2}, "mean_difference": -1.73, "mean_absolute_difference_as_percent_of_the_mean_size": 15.0, "mean_absolute_difference_in_changes_between_members_as_percent_of_their_mean_size": 38.1}}}, {"quantity": "the net spin in the space that is nearer to the guest than to any other atom, in electrons", "methods_and_checks": ["These are calculated by DFT in VASP, in HSE06, a dielectric-dependent PBE0, r²SCAN and PBEsol, all at HSE06's static structure, with no spin–orbit coupling. Even in the hybrids, a small isotropic part can be off by tens of per cent or more for that reason, as each record's tests on radicals show. Each cell has one k-point. For the same spin density a coupling goes as 1/S. Against measured couplings, HSE06's median error in size was 7% for nuclei other than transition-metal guests' own, which passed our check, and 39% for those, which missed it: d³ and d⁵ ions were too small, and the d⁷ and d⁸ ions of Co, Ni and Cu too large."], "members": [{"member": "Ni_Hf(+2) in monoclinic HfO₂", "note": "the PAW file's error in its metal's a is large; perhaps not the lowest state", "HSE06": -0.047, "DD-PBE0": -0.036, "r²SCAN": -0.01, "PBEsol": 0.01}, {"member": "Ni_Ti(+2) in anatase TiO₂", "note": "perhaps not the lowest state", "HSE06": 0.003, "DD-PBE0": 0.052, "r²SCAN": 0.107, "PBEsol": 0.237}, {"member": "Ni_Ti(+2) in rutile TiO₂", "note": "another state is close; the PAW file's error in its metal's a is large; perhaps not the lowest state", "HSE06": -0.043, "DD-PBE0": 0.008, "r²SCAN": 0.033, "PBEsol": 0.131}, {"member": "Ni_Zr(+2) in monoclinic ZrO₂", "note": "a small coupling of Zr is rough; the PAW file's error in its metal's a is large; perhaps not the lowest state", "HSE06": -0.05, "DD-PBE0": -0.033, "r²SCAN": -0.005, "PBEsol": 0.034}], "agreement": {"margin": 0.02, "all methods": {"on_each_member's_sign": {"agree": 0, "disagree": 2, "too_close_to_tell": 2}, "on_each_pair's_order": {"agree": 3, "disagree": 0, "too_close_to_tell": 3}}, "DD-PBE0 against HSE06": {"on_each_member's_sign": {"agree": 2, "disagree": 0, "too_close_to_tell": 2}, "on_each_pair's_order": {"agree": 3, "disagree": 0, "too_close_to_tell": 3}, "mean_difference": 0.032, "mean_absolute_difference_as_percent_of_the_mean_size": 89.5, "mean_absolute_difference_in_changes_between_members_as_percent_of_their_mean_size": 93.3}, "r²SCAN against HSE06": {"on_each_member's_sign": {"agree": 0, "disagree": 1, "too_close_to_tell": 3}, "on_each_pair's_order": {"agree": 3, "disagree": 0, "too_close_to_tell": 3}, "mean_difference": 0.0655, "mean_absolute_difference_as_percent_of_the_mean_size": 183.2, "mean_absolute_difference_in_changes_between_members_as_percent_of_their_mean_size": 142.3}, "PBEsol against HSE06": {"on_each_member's_sign": {"agree": 0, "disagree": 2, "too_close_to_tell": 2}, "on_each_pair's_order": {"agree": 3, "disagree": 0, "too_close_to_tell": 3}, "mean_difference": 0.137, "mean_absolute_difference_as_percent_of_the_mean_size": 383.9, "mean_absolute_difference_in_changes_between_members_as_percent_of_their_mean_size": 381.0}}}]}